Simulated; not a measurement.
{"subject": "Diffusion of O as an interstitial along the Σ5 (310)[001] symmetric tilt boundary of CoSi2 (fluorite)", "series": ["Interstitials diffusing along the Σ5 (310)[001] symmetric tilt boundary of CoSi2 (fluorite), in which the moving element changes", "Diffusion of O as an interstitial along grain boundaries of CoSi2 (fluorite), in which the boundary changes"], "method": "Plane-wave PAW r²SCAN, at a cutoff of 540 eV, with no spin–orbit coupling, zero-point energy, tunnelling or entropy. The periodic cell has 174 sites and one defect, 8.4 Å from its images. Its size is fixed, as are the atoms at its second boundary, 12.4 Å away. The perfect crystal's cell has 96 sites, and meshes that are about as dense. A learned potential proposed the defect's forms and the hops between them, some of several atoms at once, within about 4.5 Å of the boundary. An optimiser of ours then relaxed on r²SCAN's forces the forms that might be lowest, and the forms and saddles of the lowest routes, aiming at 0.03 eV/Å, on 4 k-points and with a Gaussian smearing of 0.25 eV. Those runs had no spin. For some lesser hop it found only a path that stays under the route's top, and no saddle. Hops in which atoms pass from site to site in a ring round the cell, or that take an antisite about half its width from the rest of the defect, were left out. Each relaxed hop was traced from end to end, in steps that move no atom by more than about 1 Å, so a short one may have no points but its ends and its top. No frequencies were calculated. Each energy is a single point on 26 k-points, with a search for lower electronic states, extrapolated from a smearing of 0.15 eV. There the program solves a few k-points and interpolates to the rest, and the search's trials take a coarser mesh. The other methods are such single points on r²SCAN's deciding structures, on 26 k-points, scaled to their own volume of CoSi2: PBEsol (510 eV, lengths × 0.9993) and RPBE (510 eV, lengths × 1.0144). Lengths, charges and moments are r²SCAN's. A route is a chain of hops that carries O on without end, at least partly along the named direction, and its migration barrier is its highest point over that defect's lowest form. Each migration barrier counts from the lowest state in its own cell, so where the boundary binds the mover it can have a higher one than the crystal and still carry more.", "known_errors": "In random cases without a gap, a second search, twice as hard and on another potential, changed the easiest direction's value by 0.03 eV on average (2% of the mean value), and by over 0.1 eV in 4 of 32, and the other direction's by 0.02 eV on average (1% of the mean value), and by over 0.1 eV in 3 of 32. In tests, mostly of metals' grain boundaries, a new search in a cell of about twice the area changed the easiest direction's value by 0.15 eV on average (8% of the mean value), and by over 0.1 eV in 7 of 12, and the other direction's by 0.13 eV on average (6% of the mean value), and by over 0.1 eV in 3 of 11. One ordered boundary or interface at 0 K isn't a real one, which is more disordered and has many routes. ", "lab_check": "Too few measurements could be compared to pass or fail our migration barriers in conducting compounds. The mean error of r²SCAN was 1.56 eV for 3 loosely measured activation energies of guests in films of TiN (205% of their size, with all of ours too high). Such measurements disagree widely, and a film may have open gaps between its grains.", "clean_boundary": {"method": "r²SCAN", "crystal": "fluorite", "sigma": 5, "disorientation_deg": 36.87, "energy_J_m2": 1.29, "excess_volume_A": 0.22, "roomiest_hole_radius_A": 2.49, "roomiest_hole_radius_in_the_bulk_A": 2.3, "repeat_in_coincidence_cells": 2, "found_by": "A search of 6,984 trials on interatomic potentials, ranked by the learned PET-MAD, varied the grains' slide, the boundary's number of atoms and its repeat, at the crystal's composition. r²SCAN relaxed the lowest candidates, and this is the lowest of those that ended soundly, or the simplest that ties with it. Another form lies within 3% of its energy."}, "in_the_perfect_crystal": [{"defect": "O as an interstitial", "searched": {"PET-MAD": {"starts": 23, "forms": 3, "paths": 81}, "r²SCAN": {"forms": 1, "paths": 3, "further_tops_looked_at": 1}}, "forms": [{"form": "A", "O": {"neighbours_A": {"Si": [1.65, 1.65], "Co": [1.97, 1.98]}, "next_atom_beyond_those_A": 3.02, "Voronoi_volume_A3": 10.4, "Bader_charge_e": -1.7}, "over_the_lowest_form_eV": {"r²SCAN": 0.0}}], "main_hops": [{"hop": 1, "between_forms": ["A", "A"], "atoms_that_move_A": [["O", 1.88]], "O_at_the_top": {"neighbours_A": {"Si": [1.68, 2.01, 2.02], "Co": [1.84]}, "next_atom_beyond_those_A": 2.68, "Voronoi_volume_A3": 10.2, "Bader_charge_e": -1.59}, "top_over_its_two_ends_eV": {"r²SCAN": [1.15, 1.15]}, "top_over_the_lowest_form_eV": {"r²SCAN": 1.15}}], "lowest_route_in_any_direction": {"hops_in_a_repeat": 2, "repeat_A": 3.76, "highest_hop": 1, "migration_barrier_eV": {"r²SCAN": 1.15, "PBEsol": 0.89, "RPBE": 0.88}}}], "at_the_boundary": [{"defect": "O as an interstitial", "searched": {"PET-MAD": {"starts": 224, "forms": 171, "paths": 1581}, "r²SCAN": {"forms": 35, "paths": 29, "further_tops_looked_at": 34}}, "forms": [{"form": "A", "O": {"height_A": 1.27, "neighbours_A": {"Si": [1.71, 1.77, 1.77]}, "next_atom_beyond_those_A": 2.79, "Voronoi_volume_A3": 12.6, "Bader_charge_e": -1.79}, "over_the_lowest_form_eV": {"r²SCAN": 0.0}}, {"form": "B", "O": {"height_A": 2.13, "neighbours_A": {"Si": [1.73, 1.73, 1.75]}, "next_atom_beyond_those_A": 2.76, "Voronoi_volume_A3": 11.9, "Bader_charge_e": -1.8}, "over_the_lowest_form_eV": {"r²SCAN": 0.01}}, {"form": "C", "O": {"height_A": 1.7, "neighbours_A": {"Si": [1.75, 1.77, 1.77]}, "next_atom_beyond_those_A": 2.82, "Voronoi_volume_A3": 11.5, "Bader_charge_e": -1.79}, "over_the_lowest_form_eV": {"r²SCAN": 0.06}}, {"form": "D", "O": {"height_A": 0.01, "neighbours_A": {"Si": [1.69, 1.7], "Co": [1.93]}, "next_atom_beyond_those_A": 2.75, "Voronoi_volume_A3": 11.8, "Bader_charge_e": -1.66, "moment_muB": 0.02}, "over_the_lowest_form_eV": {"r²SCAN": 0.44}}, {"form": "E", "O": {"height_A": 1.07, "neighbours_A": {"Si": [1.78, 1.83, 1.85], "Co": [2.0]}, "next_atom_beyond_those_A": 2.88, "Voronoi_volume_A3": 10.5, "Bader_charge_e": -1.73}, "over_the_lowest_form_eV": {"r²SCAN": 0.45}}, {"form": "F", "O": {"height_A": 0.22, "neighbours_A": {"Si": [1.71, 1.73, 1.95]}, "next_atom_beyond_those_A": 2.56, "Voronoi_volume_A3": 11.0, "Bader_charge_e": -1.75}, "over_the_lowest_form_eV": {"r²SCAN": 0.51}}, {"form": "G", "O": {"height_A": 0.97, "neighbours_A": {"Si": [1.68, 1.73], "Co": [1.92]}, "next_atom_beyond_those_A": 2.62, "Voronoi_volume_A3": 12.2, "Bader_charge_e": -1.63}, "over_the_lowest_form_eV": {"r²SCAN": 0.55}}, {"form": "H", "O": {"height_A": 0.82, "neighbours_A": {"Si": [1.7, 1.71], "Co": [1.98]}, "next_atom_beyond_those_A": 2.78, "Voronoi_volume_A3": 12.1, "Bader_charge_e": -1.64}, "atoms_between_sites": ["Co", "O"], "host_atoms_well_off_their_sites": 1, "over_the_lowest_form_eV": {"r²SCAN": 0.62}}, {"form": "I", "O": {"height_A": 1.25, "neighbours_A": {"Si": [1.69, 1.71], "Co": [2.02]}, "next_atom_beyond_those_A": 2.88, "Voronoi_volume_A3": 13.4, "Bader_charge_e": -1.64}, "atoms_between_sites": ["Co", "O", "Si"], "host_atoms_well_off_their_sites": 2, "over_the_lowest_form_eV": {"r²SCAN": 0.66}}, {"form": "J", "O": {"height_A": 0.67, "neighbours_A": {"Si": [1.66, 1.7], "Co": [2.01]}, "next_atom_beyond_those_A": 2.74, "Voronoi_volume_A3": 11.9, "Bader_charge_e": -1.68}, "over_the_lowest_form_eV": {"r²SCAN": 0.66}}, {"form": "K", "O": {"height_A": 0.07, "neighbours_A": {"Si": [1.69, 1.69], "Co": [1.98]}, "next_atom_beyond_those_A": 2.68, "Voronoi_volume_A3": 11.2, "Bader_charge_e": -1.67}, "over_the_lowest_form_eV": {"r²SCAN": 0.73}}, {"form": "L", "O": {"height_A": 1.0, "neighbours_A": {"Si": [1.71, 1.73], "Co": [1.94]}, "next_atom_beyond_those_A": 2.59, "Voronoi_volume_A3": 12.0, "Bader_charge_e": -1.61}, "over_the_lowest_form_eV": {"r²SCAN": 0.84}}, {"form": "M", "O": {"height_A": 0.08, "neighbours_A": {"Si": [1.73, 1.74, 1.79]}, "next_atom_beyond_those_A": 2.7, "Voronoi_volume_A3": 11.0, "Bader_charge_e": -1.81}, "over_the_lowest_form_eV": {"r²SCAN": 0.85}}, {"form": "N", "O": {"height_A": 0.29, "neighbours_A": {"Si": [1.71, 1.82, 1.84]}, "next_atom_beyond_those_A": 2.66, "Voronoi_volume_A3": 12.3, "Bader_charge_e": -1.77, "moment_muB": 0.01}, "atoms_between_sites": ["Co", "O"], "host_atoms_well_off_their_sites": 1, "over_the_lowest_form_eV": {"r²SCAN": 0.85}}, {"form": "O", "O": {"height_A": 0.08, "neighbours_A": {"Si": [1.65, 1.68], "Co": [1.96]}, "next_atom_beyond_those_A": 2.62, "Voronoi_volume_A3": 11.6, "Bader_charge_e": -1.67}, "atoms_between_sites": ["Co", "O"], "host_atoms_well_off_their_sites": 1, "over_the_lowest_form_eV": {"r²SCAN": 1.15}}, {"form": "P", "O": {"height_A": 1.33, "neighbours_A": {"Si": [1.75, 1.78], "Co": [1.99, 2.14]}, "next_atom_beyond_those_A": 2.69, "Voronoi_volume_A3": 10.5, "Bader_charge_e": -1.58}, "over_the_lowest_form_eV": {"r²SCAN": 1.19}}], "main_hops": [{"hop": 1, "between_forms": ["H", "I"], "atoms_that_move_A": [["Si", 1.41], ["O", 1.23]], "O_at_the_top": {"height_A": 1.09, "neighbours_A": {"Si": [1.7, 2.09, 2.17], "Co": [1.96]}, "next_atom_beyond_those_A": 2.73, "Voronoi_volume_A3": 12.0, "Bader_charge_e": -1.54}, "top_over_its_two_ends_eV": {"r²SCAN": [0.7, 0.66]}, "top_over_the_lowest_form_eV": {"r²SCAN": 1.32}}, {"hop": 2, "between_forms": ["O", "N"], "atoms_that_move_A": [["O", 1.87]], "O_at_the_top": {"height_A": 0.01, "neighbours_A": {"Si": [1.64, 1.64]}, "next_atom_beyond_those_A": 2.47, "Voronoi_volume_A3": 12.3, "Bader_charge_e": -1.7}, "top_over_its_two_ends_eV": {"r²SCAN": [0.28, 0.58]}, "top_over_the_lowest_form_eV": {"r²SCAN": 1.43}}, {"hop": 3, "between_forms": ["G", "O"], "atoms_that_move_A": [["Co", 1.64], ["O", 1.14]], "O_at_the_top": {"height_A": 0.14, "neighbours_A": {"Si": [1.67, 1.68], "Co": [1.94]}, "next_atom_beyond_those_A": 2.54, "Voronoi_volume_A3": 11.5, "Bader_charge_e": -1.66, "moment_muB": -0.01}, "top_over_its_two_ends_eV": {"r²SCAN": [0.88, 0.29]}, "top_over_the_lowest_form_eV": {"r²SCAN": 1.43}}, {"hop": 4, "between_forms": ["J", "G"], "atoms_that_move_A": [["O", 1.41]], "O_at_the_top": {"height_A": 0.63, "neighbours_A": {"Si": [1.64], "Co": [1.9]}, "next_atom_beyond_those_A": 2.38, "Voronoi_volume_A3": 12.5, "Bader_charge_e": -1.46}, "top_over_its_two_ends_eV": {"r²SCAN": [0.78, 0.9]}, "top_over_the_lowest_form_eV": {"r²SCAN": 1.45}}, {"hop": 5, "between_forms": ["K", "D"], "atoms_that_move_A": [["O", 1.36]], "O_at_the_top": {"height_A": 0.03, "neighbours_A": {"Si": [1.63, 1.64]}, "next_atom_beyond_those_A": 2.42, "Voronoi_volume_A3": 12.2, "Bader_charge_e": -1.7, "moment_muB": 0.02}, "top_over_its_two_ends_eV": {"r²SCAN": [0.8, 1.09]}, "top_over_the_lowest_form_eV": {"r²SCAN": 1.52}}, {"hop": 6, "between_forms": ["M", "K"], "atoms_that_move_A": [["O", 1.76]], "O_at_the_top": {"height_A": 0.34, "neighbours_A": {"Si": [1.82, 1.82]}, "next_atom_beyond_those_A": 2.2, "Voronoi_volume_A3": 11.3, "Bader_charge_e": -1.67, "moment_muB": 0.01}, "top_over_its_two_ends_eV": {"r²SCAN": [0.7, 0.82]}, "top_over_the_lowest_form_eV": {"r²SCAN": 1.55}}, {"hop": 7, "between_forms": ["F", "P"], "atoms_that_move_A": [["O", 1.91]], "O_at_the_top": {"height_A": 0.91, "neighbours_A": {"Si": [1.74, 1.91], "Co": [1.9]}, "next_atom_beyond_those_A": 2.27, "Voronoi_volume_A3": 10.3, "Bader_charge_e": -1.56}, "top_over_its_two_ends_eV": {"r²SCAN": [1.11, 0.44]}, "top_over_the_lowest_form_eV": {"r²SCAN": 1.63}}, {"hop": 8, "between_forms": ["L", "E"], "atoms_that_move_A": [["O", 1.81]], "O_at_the_top": {"height_A": 0.84, "neighbours_A": {"Si": [1.69, 2.02, 2.23], "Co": [1.92]}, "next_atom_beyond_those_A": 2.69, "Voronoi_volume_A3": 11.9, "Bader_charge_e": -1.53}, "top_over_its_two_ends_eV": {"r²SCAN": [0.93, 1.33]}, "top_over_the_lowest_form_eV": {"r²SCAN": 1.77}}], "lowest_route_along_[001]": {"hops_in_a_repeat": 16, "repeat_A": {"[001]": 10.63, "[1-30]": 8.4}, "highest_hop": 8, "migration_barrier_eV": {"r²SCAN": 1.77, "PBEsol": 1.58, "RPBE": 1.61}}, "lowest_route_along_[1-30]": {"hops_in_a_repeat": 10, "repeat_A": {"[001]": 0.0, "[1-30]": 8.41}, "highest_hop": 4, "migration_barrier_eV": {"r²SCAN": 1.45, "PBEsol": 1.36, "RPBE": 1.41}}}], "result": {"in the perfect crystal": {"migration_barrier_eV": {"r²SCAN": 1.15, "PBEsol": 0.89, "RPBE": 0.88}}, "along [001]": {"migration_barrier_eV": {"r²SCAN": 1.77, "PBEsol": 1.58, "RPBE": 1.61}}, "along [1-30]": {"migration_barrier_eV": {"r²SCAN": 1.45, "PBEsol": 1.36, "RPBE": 1.41}}, "segregation_energy_eV_negative_if_bound": {"r²SCAN": -1.5, "PBEsol": -1.54, "RPBE": -1.52}, "easiest_top_over_the_lowest_state_in_the_perfect_crystal_eV": {"r²SCAN": -0.06, "PBEsol": -0.18, "RPBE": -0.11}, "easiest_direction_less_the_perfect_crystal_eV": {"r²SCAN": 0.29, "PBEsol": 0.47, "RPBE": 0.53}, "agreement": "The methods agree on the sign. In r²SCAN, PBEsol and RPBE the migration barrier is higher along the boundary. They span 0.24 eV, or 45% of the largest.", "with_the_segregation_energy_counted": {"about": "That difference plus the segregation energy is the change in the activation energy of the flux that this defect carries, while it's dilute and in equilibrium with the perfect crystal. A strongly bound one soon fills its sites, and then gains less. Another defect may carry more.", "easiest_direction_less_the_perfect_crystal_eV": {"r²SCAN": -1.21, "PBEsol": -1.07, "RPBE": -0.99}, "agreement": "The methods agree on the sign. In r²SCAN, PBEsol and RPBE that flux has a lower activation energy along the boundary. They span 0.22 eV, or 18% of the largest."}, "log10_rates": {"about": "The common logarithm of (kT/h) exp(−E/kT), per second, with that migration barrier as E. The prefactor is assumed, and entropies and correlation are left out, so it may be off by a few powers of ten. It's for a defect that is already there.", "at_100_C": {"easiest direction": {"r²SCAN": -6.7, "PBEsol": -5.5, "RPBE": -6.2, "spread": 1.2}, "perfect crystal": {"r²SCAN": -2.6, "PBEsol": 0.9, "RPBE": 1.0, "spread": 3.6}}, "at_400_C": {"easiest direction": {"r²SCAN": 2.3, "PBEsol": 3.0, "RPBE": 2.6, "spread": 0.7}, "perfect crystal": {"r²SCAN": 4.5, "PBEsol": 6.5, "RPBE": 6.6, "spread": 2.1}}}}, "structures": {"of": "O as an interstitial, at the boundary, relaxed in r²SCAN", "cell_A": [[10.6311, 0.0, 0.0], [0.0, 8.4046, 0.0], [0.0, 0.0, 24.8159]], "boundary_at_z_A": 12.41, "symbols": "Si Co Co Si Si Si Si Si Co Co Si Si Co Si Si Co Si Si Si Si Co Si Si Co Co Si Co Si Si Si Co Si Co Si Si Si Si Co Si Si Si Co Co Si Si Si Si Co Si Co Si Si Co Si Si Si Co Co Si Si Si Si Co Co Si Si Co Si Si Si Si Co Si Si Si Si Co Co Si Si Si Co Co Si Si Co Si Co Si Si Si Si Co Si Si Co Co Si Co Si Si Si Si Co Co Si Si Si Si Si Co Co Si Si Co Si Si Co Si Co Si Si Si Si Co Si Si Si Co Co Si Si Si Si Co Si Co Si Si Co Si Si Si Co Co Si Si Si Si Co Co Si Si Co Si Si Si Si Co Si Si Si Si Co Co Si Si Si Co Co Si Si Co Si O", "lowest_form_A": [[3.66, 7.07, 0.01], [2.72, 0.79, 0.03], [8.02, 0.85, 0.06], [0.06, 6.96, 0.96], [9.3, 2.71, 1.14], [1.3, 2.67, 1.15], [3.94, 2.69, 1.15], [6.72, 2.5, 1.17], [5.47, 6.51, 1.22], [7.83, 4.4, 1.83], [1.42, 0.26, 1.95], [9.24, 0.24, 1.96], [2.63, 4.32, 1.97], [4.04, 0.05, 1.97], [6.64, 0.03, 1.98], [8.08, 4.06, 22.85], [1.36, 8.12, 22.98], [9.35, 8.11, 22.99], [9.25, 2.19, 23.51], [1.4, 2.17, 23.52], [5.45, 6.57, 23.54], [6.73, 2.35, 23.58], [3.94, 2.54, 23.59], [0.08, 6.29, 23.7], [10.61, 3.74, 24.37], [6.38, 4.64, 24.62], [4.04, 4.79, 24.64], [8.87, 5.31, 24.75], [1.8, 5.15, 24.79], [7.25, 7.15, 24.79], [5.31, 1.78, 2.72], [9.26, 6.0, 2.77], [10.61, 1.85, 2.8], [1.36, 6.0, 2.81], [3.97, 5.97, 2.87], [6.68, 6.01, 3.0], [9.23, 3.53, 3.61], [2.65, 7.72, 3.63], [6.61, 3.48, 3.65], [1.34, 3.51, 3.66], [3.98, 3.47, 3.66], [8.0, 7.73, 3.67], [10.6, 5.2, 4.43], [1.31, 0.99, 4.49], [4.0, 0.98, 4.49], [6.62, 0.98, 4.5], [9.3, 1.01, 4.5], [5.3, 5.15, 4.55], [1.32, 6.87, 5.31], [7.94, 2.67, 5.31], [3.98, 6.86, 5.34], [9.3, 6.88, 5.34], [2.66, 2.65, 5.33], [6.63, 6.88, 5.36], [1.33, 4.37, 6.12], [9.28, 4.36, 6.13], [10.62, 0.14, 6.17], [5.3, 0.15, 6.19], [3.97, 4.32, 6.2], [6.64, 4.34, 6.21], [9.28, 1.83, 7.0], [1.32, 1.82, 7.0], [2.64, 6.03, 7.01], [7.97, 6.05, 7.01], [3.96, 1.81, 7.05], [6.64, 1.82, 7.05], [0.0, 3.54, 7.78], [1.32, 7.71, 7.82], [9.27, 7.74, 7.85], [3.98, 7.69, 7.86], [6.62, 7.7, 7.88], [5.31, 3.51, 7.91], [9.35, 5.26, 8.65], [1.29, 5.24, 8.67], [6.7, 5.16, 8.69], [3.93, 5.16, 8.69], [2.6, 0.94, 8.75], [7.95, 0.97, 8.77], [9.29, 2.68, 9.4], [3.9, 2.69, 9.48], [1.31, 2.69, 9.46], [-0.0, 7.03, 9.57], [5.31, 6.78, 9.6], [6.65, 2.75, 9.64], [3.97, 0.08, 10.34], [8.17, 4.37, 10.35], [6.58, 0.08, 10.36], [2.55, 4.34, 10.44], [9.27, 0.3, 10.58], [1.26, 0.31, 10.57], [1.38, 6.22, 11.12], [9.21, 6.24, 11.12], [5.16, 1.83, 11.13], [3.9, 6.05, 11.15], [6.67, 5.86, 11.16], [10.55, 2.2, 11.22], [0.02, 4.66, 11.98], [4.27, 3.77, 12.2], [6.57, 3.61, 12.21], [1.81, 3.14, 12.35], [8.76, 3.3, 12.34], [3.37, 1.25, 12.38], [6.96, 1.33, 12.4], [7.85, 7.62, 12.43], [2.66, 7.54, 12.47], [10.55, 1.96, 13.38], [1.35, 5.63, 13.57], [9.34, 5.67, 13.58], [6.66, 5.75, 13.54], [3.96, 5.92, 13.57], [5.15, 1.9, 13.62], [2.91, 4.03, 14.24], [9.16, 7.97, 14.38], [1.44, 7.99, 14.4], [7.91, 4.12, 14.39], [6.57, 8.37, 14.36], [4.01, 8.38, 14.37], [5.32, 6.66, 15.15], [1.44, 2.48, 15.22], [0.04, 6.4, 15.27], [9.2, 2.48, 15.28], [6.64, 2.43, 15.28], [3.97, 2.39, 15.42], [1.47, 4.84, 16.05], [8.03, 0.67, 15.99], [4.05, 4.94, 16.08], [9.22, 4.86, 16.1], [6.62, 4.96, 16.1], [2.58, 0.68, 16.02], [0.03, 3.24, 16.87], [9.33, 7.4, 16.91], [6.65, 7.44, 16.9], [3.99, 7.45, 16.91], [1.32, 7.38, 16.92], [5.33, 3.24, 16.98], [9.32, 1.54, 17.73], [2.71, 5.75, 17.75], [6.67, 1.53, 17.73], [1.32, 1.54, 17.75], [7.95, 5.76, 17.77], [3.97, 1.52, 17.77], [9.3, 4.05, 18.56], [1.35, 4.06, 18.58], [0.01, 8.26, 18.58], [5.32, 8.27, 18.6], [6.66, 4.08, 18.63], [3.99, 4.06, 18.64], [1.36, 6.58, 19.44], [9.3, 6.59, 19.44], [7.98, 2.37, 19.42], [2.65, 2.36, 19.43], [6.65, 6.6, 19.48], [4.0, 6.59, 19.48], [10.62, 4.88, 20.23], [9.3, 0.69, 20.23], [1.36, 0.66, 20.26], [6.64, 0.72, 20.28], [4.01, 0.71, 20.3], [5.31, 4.89, 20.34], [1.28, 3.16, 21.07], [9.33, 3.17, 21.09], [3.92, 3.24, 21.11], [6.7, 3.24, 21.12], [8.02, 7.47, 21.17], [2.68, 7.44, 21.18], [1.33, 5.75, 21.86], [6.73, 5.71, 21.9], [9.33, 5.73, 21.92], [10.63, 1.37, 21.96], [5.32, 1.63, 22.04], [3.96, 5.66, 22.06], [6.66, 8.32, 22.76], [2.46, 4.04, 22.78], [4.03, 8.32, 22.79], [10.62, 8.68, 13.67]], "top_of_the_easiest_route_A": [[3.66, 7.07, 0.01], [2.72, 0.79, 0.03], [8.02, 0.85, 0.06], [0.06, 6.96, 0.96], [9.3, 2.71, 1.14], [1.3, 2.67, 1.15], [3.94, 2.69, 1.15], [6.72, 2.5, 1.17], [5.47, 6.51, 1.22], [7.83, 4.4, 1.83], [1.42, 0.26, 1.95], [9.24, 0.24, 1.96], [2.63, 4.32, 1.97], [4.04, 0.05, 1.97], [6.64, 0.03, 1.98], [8.08, 4.06, 22.85], [1.36, 8.12, 22.98], [9.35, 8.11, 22.99], [9.25, 2.19, 23.51], [1.4, 2.17, 23.52], [5.45, 6.57, 23.54], [6.73, 2.35, 23.58], [3.94, 2.54, 23.59], [0.08, 6.29, 23.7], [10.61, 3.74, 24.37], [6.38, 4.64, 24.62], [4.04, 4.79, 24.64], [8.87, 5.31, 24.75], [1.8, 5.15, 24.79], [7.25, 7.15, 24.79], [5.31, 1.78, 2.71], [9.25, 6.01, 2.77], [10.6, 1.85, 2.8], [1.35, 5.99, 2.81], [3.97, 5.97, 2.86], [6.67, 6.01, 3.0], [9.23, 3.54, 3.6], [2.65, 7.72, 3.63], [6.6, 3.49, 3.64], [1.33, 3.51, 3.65], [3.97, 3.47, 3.66], [7.99, 7.73, 3.67], [10.58, 5.2, 4.43], [1.3, 0.98, 4.49], [3.98, 0.99, 4.48], [6.61, 0.98, 4.49], [9.29, 1.01, 4.5], [5.29, 5.15, 4.55], [1.3, 6.87, 5.31], [7.93, 2.68, 5.29], [3.96, 6.86, 5.33], [9.29, 6.87, 5.34], [2.64, 2.65, 5.33], [6.62, 6.88, 5.36], [1.31, 4.36, 6.11], [9.26, 4.36, 6.13], [10.6, 0.14, 6.17], [5.28, 0.15, 6.18], [3.94, 4.33, 6.19], [6.62, 4.34, 6.21], [9.26, 1.84, 6.98], [1.3, 1.83, 7.0], [2.62, 6.03, 7.01], [7.95, 6.04, 7.02], [3.94, 1.82, 7.04], [6.6, 1.85, 7.01], [-0.01, 3.54, 7.78], [1.29, 7.71, 7.82], [9.25, 7.74, 7.85], [3.95, 7.7, 7.85], [6.58, 7.69, 7.87], [5.27, 3.53, 7.89], [9.32, 5.23, 8.65], [1.27, 5.23, 8.67], [6.67, 5.17, 8.68], [3.89, 5.17, 8.69], [2.57, 0.95, 8.74], [7.91, 1.0, 8.68], [9.28, 2.66, 9.4], [3.86, 2.71, 9.46], [1.26, 2.69, 9.5], [-0.02, 7.01, 9.56], [5.26, 6.78, 9.58], [6.62, 2.73, 9.6], [3.94, 0.11, 10.34], [8.12, 4.32, 10.35], [6.53, 0.13, 10.31], [2.53, 4.35, 10.45], [9.22, 0.28, 10.42], [1.24, 0.29, 10.56], [1.37, 6.24, 11.12], [9.16, 6.18, 11.05], [5.13, 1.89, 11.12], [3.88, 6.08, 11.16], [6.63, 5.86, 11.15], [10.52, 2.11, 11.26], [0.01, 4.68, 11.95], [4.24, 3.81, 12.21], [6.57, 3.67, 12.24], [1.75, 3.14, 12.37], [8.81, 3.22, 12.38], [3.36, 1.28, 12.39], [6.91, 1.39, 12.38], [7.74, 7.68, 12.14], [2.61, 7.57, 12.5], [10.7, 1.47, 13.35], [1.38, 5.7, 13.58], [9.51, 5.54, 13.64], [6.74, 5.76, 13.54], [3.95, 5.94, 13.58], [5.12, 1.96, 13.62], [2.88, 4.03, 14.25], [9.46, 8.17, 14.66], [1.42, 8.17, 14.43], [8.01, 4.08, 14.38], [6.59, 8.39, 14.32], [4.02, 8.4, 14.39], [5.36, 6.66, 15.12], [1.44, 2.44, 15.21], [0.09, 6.48, 15.32], [9.32, 2.39, 15.18], [6.67, 2.44, 15.28], [3.98, 2.41, 15.44], [1.48, 4.83, 16.06], [8.0, 0.66, 16.0], [4.08, 4.94, 16.08], [9.3, 4.87, 16.12], [6.67, 4.94, 16.07], [2.66, 0.69, 16.1], [0.06, 3.19, 16.85], [9.33, 7.37, 16.99], [6.66, 7.42, 16.91], [4.04, 7.43, 16.92], [1.39, 7.41, 16.97], [5.36, 3.26, 16.98], [9.33, 1.53, 17.73], [2.74, 5.74, 17.75], [6.68, 1.53, 17.74], [1.35, 1.52, 17.78], [7.97, 5.74, 17.77], [4.03, 1.54, 17.8], [9.33, 4.03, 18.55], [1.37, 4.05, 18.56], [0.02, 8.26, 18.61], [5.35, 8.26, 18.61], [6.67, 4.08, 18.64], [4.02, 4.06, 18.65], [1.38, 6.57, 19.44], [9.32, 6.57, 19.45], [8.0, 2.37, 19.43], [2.68, 2.36, 19.44], [6.67, 6.58, 19.48], [4.02, 6.58, 19.49], [10.64, 4.87, 20.22], [9.32, 0.69, 20.24], [1.38, 0.66, 20.27], [6.66, 0.72, 20.29], [4.03, 0.71, 20.31], [5.33, 4.89, 20.35], [1.29, 3.15, 21.07], [9.34, 3.17, 21.09], [3.94, 3.24, 21.12], [6.71, 3.24, 21.12], [8.04, 7.46, 21.17], [2.69, 7.44, 21.18], [1.33, 5.74, 21.86], [6.74, 5.71, 21.91], [9.34, 5.72, 21.92], [10.63, 1.37, 21.97], [5.32, 1.62, 22.04], [3.96, 5.65, 22.07], [6.66, 8.32, 22.76], [2.46, 4.04, 22.78], [4.03, 8.32, 22.79], [9.4, 7.9, 13.04]]}, "run_times": ["search for forms and paths on the learned potential PET-MAD, 2 runs (97 to 175 atoms): 44 to 12,833 s each on 16 vCPUs (AMD EPYC, Intel Xeon).", "r²SCAN relaxations of forms, paths and saddles in the DFT code, 96 runs (97 to 175 atoms): 72 to 9,992 s each on 8 vCPUs (AMD EPYC, AMD EPYC 9755, Intel Xeon).", "search for forms and paths on the learned potential PET-MAD, 26 runs (97 to 175 atoms): 4 to 5,804 s each on 8 vCPUs (AMD EPYC, Intel Xeon).", "r²SCAN single point, with a search for lower electronic states, in the DFT code, 24 runs (175 atoms): 48 to 83 s each on one H100.", "PBEsol stresses of the perfect crystal, for its lattice, in the DFT code (3 atoms): 6 s on 16 vCPUs (AMD EPYC).", "PBEsol single point, with a search for lower electronic states, in the DFT code, 5 runs (175 atoms): 24 to 27 s each on one H100.", "RPBE stresses of the perfect crystal, for its lattice, in the DFT code (3 atoms): 6 s on 16 vCPUs (AMD EPYC).", "RPBE single point, with a search for lower electronic states, in the DFT code, 5 runs (175 atoms): 25 to 32 s each on one H100.", "r²SCAN single point, with a search for lower electronic states, in the DFT code (174 atoms): 43 s on one H200.", "PBEsol single point, with a search for lower electronic states, in the DFT code (174 atoms): 727 s on 16 vCPUs (AMD EPYC 9755).", "RPBE single point, with a search for lower electronic states, in the DFT code (174 atoms): 576 s on 16 vCPUs (Intel Xeon 6975P-C).", "r²SCAN relaxations of forms, paths and saddles in the DFT code (97 atoms): 1,607 s on 32 vCPUs (Intel Xeon).", "r²SCAN single point, with a search for lower electronic states, in the DFT code, 3 runs (96 to 97 atoms): 495 to 1,584 s each on 8 vCPUs (AMD EPYC, Intel Xeon).", "PBEsol single point, with a search for lower electronic states, in the DFT code, 3 runs (96 to 97 atoms): 276 to 330 s each on 8 vCPUs (AMD EPYC, Intel Xeon).", "RPBE single point, with a search for lower electronic states, in the DFT code, 3 runs (96 to 97 atoms): 205 to 306 s each on 8 vCPUs (AMD EPYC, Intel Xeon)."]}